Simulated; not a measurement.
{"material": "Fd-3m Pd₁₃Te₃(100) on R-3m AgInO₂(01-12)", "family": "metals on semiconductors and insulators", "design": {"substrate": "AgInO2", "film": "Pd13Te3", "fit": 1}, "method": "One abrupt interface between two stoichiometric slabs in vacuum, at 0 K, with the film strained to the substrate. Indices are on the axes of each space group's standard setting. Each crystal was relaxed beforehand in r²SCAN+rVV10 in VASP. The learned potential PET-MAD ranked its faces and endings, and with D3 chose the arrangement, and but for magnetic metals and some other magnets set the film's thinning and inner displacements and each slab's far face, which DFT holds as they are. r²SCAN+rVV10 in our DFT code (PAW, 480 eV, dipole correction) relaxed up to 6 Å on each side of the interface, and the same atoms of each slab alone, for up to three pairs of endings. The values are those of the pair with the highest work of separation less the cost of its two cuts, which is the potential's less what the bare slabs gain in DFT. Band edges are those of the unstrained bulk crystals in HSE06, plus any spin–orbit shift from r²SCAN in VASP, lined up by the atoms' potentials in each slab's middle, and followed to the interface along any field there.", "check_against_measurements": {"summary": "The barriers were compared with published measurements on 249 pairs, whatever face was measured and with a pair's two barriers related by its measured gap, and were 0.45 eV off for electrons and 0.53 for holes (root mean square), with the largest misses on wide gaps. Their differences between two substrates under one metal beat predicting none, though for electrons only narrowly without the gaps of over 5 eV, but those between two metals on one substrate didn't: they were 0.44 eV off against 0.38, though 70% of those measured at 0.2 eV or more had the right sign. The works were compared with those of 62 pairs, mostly from liquid drops on ceramics or glass and then raised by 28% (the median by which the solid metals' calculated surface energies exceed their liquids' measured surface tensions), and were 0.76 J/m² too high on average, most of all on nitrides, SiC and diamond, and their differences were worse than predicting none (1.04 against 0.54 J/m²). The dipole is unchecked. Where two metals' barriers were calculated to differ by 0.65 eV or more, the measured difference was typically a third of that, so a ranking of metals is the calculation's, and may not hold in real contacts. The 25 electron barriers that were calculated at 0.6 eV or less, with 1.5 eV or more for holes, were 0.5 eV too low on average. About a fifth of the library was added after this comparison: most of its magnets, ordered alloys and semimetals, every crystal of over 24 atoms, and those with Pr, Nd or a noble gas. Eleven electron barriers with those metals, seven of them Cr's, were then 0.77 eV off, or 0.43 without Cr on BN, which was 2.2 eV too low. Three more were stopped unfinished.", "properties": {"electron barrier": {"bar": "missed, with an error in a change of substrate of 0.63 eV, against a bar of 0.40 and 1.31 for predicting no change", "least_change_taken_as_resolved": "0.65 eV"}, "hole barrier": {"bar": "missed, with an error in a change of substrate of 0.80 eV, against a bar of 0.40 and 1.71 for predicting no change", "least_change_taken_as_resolved": "0.8 eV"}}, "failed": {"a barrier's change between two metals on one substrate": "an error of 0.44 eV, against a bar of 0.40 and 0.38 for predicting no change", "work of separation": "an error in a change of 1.04 J/m², against a bar of 0.45 and 0.54 for predicting no change"}}, "known_limit": "Against measurements of liquid metals on crystals with a gap, this method's works of separation did worse than predicting no change. They are those of ideal, clean faces, and can be many times the measured ones, above all on diamond, SiC and nitrides. Our DFT code often warns that a k-mesh, which is shifted off Γ, lacks the crystal's symmetry. For 107 bulk crystals with that warning, the HSE06 gaps were within 0.1 eV of VASP's. Its effect on the slabs is untested.", "warnings": ["Only those faces of Pd₁₃Te₃ that have small cells were tried, so it may have one of lower energy.", "Nothing tests how far the two crystals would react in time, or whether this interface could be grown. Other faces, endings or oxygen contents can give very different values."], "caution": "Some of these results are doubtful; see the notes after them.", "substrate": {"formula": "AgInO2", "space_group": "R-3m", "lattice_lengths_A": [3.275, 3.275, 18.912], "face": "(01-12)", "cells_in_the_ending": 1, "outer_planes_before_relaxing": "O, AgIn at 0.6 Å, O at 1.2 Å, O at 2.7 Å", "on_the_relaxed_bare_face": "each element's outermost atom lies at a depth of 0.0 Å for O, 0.6 Å for In and 0.7 Å for Ag", "hse06_gap_eV": 1.62, "r2scan_rvv10_gap_without_spin_orbit_coupling_eV": 0.7, "spin_orbit_coupling_included": true, "bare_ionisation_energy_eV": 6.28, "bare_electron_affinity_eV": 4.66}, "film": {"formula": "Pd13Te3", "space_group": "Fd-3m", "lattice_lengths_A": [12.745, 12.745, 12.745], "face": "(100)", "cells_in_the_ending": 1, "outer_planes_before_relaxing": "Pd₆Te, Pd at 0.3 Å, Pd₆Te₂ at 1.8 Å", "on_the_relaxed_bare_face": "each element's outermost atom lies at a depth of 0.0 Å for Te and 0.1 Å for Pd", "note": "The lattice lengths are the unstrained crystal's, and the bare levels the strained film's.", "bare_work_function_eV": 4.7}, "fit": "1 cell of Pd₁₃Te₃(100) on 4 of AgInO₂(01-12), with [01-1] along [4-1-3-1], in 86.2 Å² and 208 atoms; the film is strained by +3.3% and +2.8% in the plane and −5.3% along its normal", "values": {"electron_barrier_eV": 0.25, "hole_barrier_eV": 1.37, "work_of_separation_J_per_m2": 1.42, "shortest_distance_across_A": 2.14, "interface_dipole_eV": -0.21}, "standard_errors": {"electron_barrier_eV": 0.2, "hole_barrier_eV": 0.2, "interface_dipole_eV": 0.2}, "definitions": {"electron_barrier_eV": "The substrate's conduction edge less the Fermi level.", "hole_barrier_eV": "The Fermi level less the substrate's valence edge.", "work_of_separation_J_per_m2": "The energy to part the interface into two relaxed slabs, with the film still strained.", "shortest_distance_across_A": "The shortest distance between an atom of the substrate and one of the film.", "interface_dipole_eV": "How far joining raises the film's levels against the substrate's, from where a common vacuum level puts them.", "standard_errors": "Rough allowances for tied endings, a field in a slab, charge in r²SCAN's bands or a semimetal's gap on the k-mesh. They aren't statistical, and leave out the method's own error."}, "search": ["the learned potential PET-MAD, with D3's dispersion, relaxed 40 placings of 3 pairs of endings, and has a work of separation of 1.50 J/m² for this one", "AgInO₂ ends, before relaxing and in one cell of its face, in O, AgIn at 0.6 Å, O at 1.2 Å, O at 2.7 Å", "Pd₁₃Te₃ ends, before relaxing and in one cell of its face, in Pd₆Te, Pd at 0.3 Å, Pd₆Te₂ at 1.8 Å"], "other_endings": ["in the same DFT with Pd₁₃Te₃ ending in Pd₃Te, Pd₆Te at 1.7 Å, Pd at 1.9 Å (the cut goes through a plane of Pd₆Te₂, and leaves it partly filled, with Pd₃Te), which ranks 0.13 J/m² behind: electron barrier 0.07 eV, hole barrier 1.54 eV, dipole +0.04 eV and work of separation 1.28 J/m², with a bare work function of 4.77 eV for Pd₁₃Te₃ and Pd–O nearest across (its joined cell's furthest atom, of Te, moved 0.58 Å; less sure, for charge in r²SCAN's own bands and a rearranged bare slab)", "in the same DFT with Pd₁₃Te₃ ending in Pd₃Te, Pd₆Te at 1.6 Å, Pd at 1.8 Å (the cut goes through a plane of Pd₆Te₂, and leaves it partly filled, with Pd₃Te), which ranks 0.22 J/m² behind: electron barrier 0.23 eV, hole barrier 1.39 eV, dipole −0.15 eV and work of separation 1.16 J/m², with a bare work function of 4.74 eV for Pd₁₃Te₃ and Pd–O nearest across (its joined cell's furthest atom, of Te, moved 0.58 Å; less sure, for charge in r²SCAN's own bands)"], "bonding": "shortest distance across 2.14 Å (Pd–O, the film's atom first); contacts within 1.17 times their covalent radii and 0.7 Å of both atoms' shortest: Pd–O 4.6 per nm² at 2.14–2.18 Å, Pd–Ag 7.0 per nm² at 2.77–3.14 Å, Pd–In 3.5 per nm² at 2.79–3.08 Å, Te–Ag 1.2 per nm² at 3.20 Å", "structure": {"cell_A": [[6.551, 6.582, 0.0], [-6.551, 6.582, 0.0], [0.0, 0.0, 50.4]], "symbols": "O Ag In O O Ag In O O Ag In O O Ag In O O Ag In O O Ag In O O Ag In O O Ag In O O Ag In O O Ag In O O Ag In O O Ag In O O Ag In O O Ag In O O Ag In O O Ag In O O Ag In O O Ag In O O Ag In O O Ag In O O Ag In O O Ag In O O Ag In O O Ag In O O Ag In O O Ag In O O Ag In O O Ag In O O Ag In O O Ag In O O Ag In O O Ag In O O Ag In O O Ag In O O Ag In O O Ag In O Pd Pd Pd Pd Te Te Pd Pd Pd Pd Pd Pd Pd Pd Te Pd Pd Pd Pd Pd Te Te Pd Pd Pd Pd Pd Pd Pd Pd Te Pd Pd Pd Pd Pd Te Te Pd Pd Pd Pd Pd Pd Pd Pd Te Pd Pd Pd Pd Pd Te Te Pd Pd Pd Pd Pd Pd Pd Pd Te Pd", "substrate_atoms": 144, "positions_from_the_learned_potential_A": [[-3.28, 8.63, 7.65], [-3.27, 6.66, 8.34], [-1.64, 9.75, 8.29], [3.28, 4.59, 8.75], [-1.64, 9.46, 10.42], [-1.64, 7.47, 11.01], [3.28, 4.2, 10.92], [4.91, 5.47, 11.54], [3.28, 3.68, 13.05], [-3.28, 8.27, 13.65], [4.91, 4.98, 13.65], [3.28, 6.29, 14.25], [-1.64, 11.08, 15.77], [-1.64, 9.09, 16.37], [3.28, 5.8, 16.37], [-1.64, 7.1, 16.96], [3.28, 5.31, 18.49], [3.28, 3.32, 19.08], [-1.64, 6.61, 19.08], [-3.28, 7.92, 19.68], [4.91, 6.12, 21.2], [-1.64, 10.72, 21.8], [-3.28, 7.43, 21.8], [-1.64, 8.73, 22.4], [-3.28, 6.94, 23.92], [3.28, 4.95, 24.52], [-1.64, 8.24, 24.52], [-3.28, 9.55, 25.11], [-1.63, 7.73, 26.63], [4.86, 5.75, 27.12], [-3.27, 9.03, 27.21], [-1.65, 10.36, 27.75], [-3.2, 8.58, 29.36], [-3.1, 6.56, 29.89], [-1.64, 9.98, 29.86], [3.22, 4.57, 30.41], [-0.0, 2.05, 7.65], [0.0, 0.08, 8.34], [1.64, 3.17, 8.29], [-0.0, 4.59, 8.75], [1.64, 2.88, 10.42], [-4.91, 7.47, 11.01], [0.0, 4.2, 10.92], [1.64, 5.47, 11.54], [0.0, 3.68, 13.05], [0.0, 1.69, 13.65], [1.64, 4.98, 13.65], [-0.0, 6.29, 14.25], [1.64, 4.49, 15.77], [1.64, 2.51, 16.37], [0.0, 5.8, 16.37], [-4.91, 7.1, 16.96], [0.0, 5.31, 18.49], [-0.0, 3.32, 19.08], [-4.91, 6.61, 19.08], [0.0, 1.33, 19.68], [1.64, 6.12, 21.2], [1.64, 4.14, 21.8], [0.0, 0.85, 21.8], [1.64, 2.15, 22.4], [0.0, 0.36, 23.92], [-0.0, 4.95, 24.52], [1.64, 1.66, 24.52], [0.0, 2.96, 25.11], [-4.91, 7.74, 26.63], [1.65, 5.74, 27.21], [-0.01, 2.44, 27.24], [1.64, 3.73, 27.82], [0.01, 1.91, 29.37], [-5.91, 6.78, 30.65], [1.62, 3.24, 29.93], [0.01, 4.56, 30.39], [-0.0, 8.63, 7.65], [0.0, 6.66, 8.34], [1.64, 9.75, 8.29], [-0.0, 11.18, 8.75], [1.64, 9.46, 10.42], [1.64, 7.47, 11.01], [0.0, 10.78, 10.92], [-4.91, 5.47, 11.54], [-0.0, 10.26, 13.05], [-0.0, 8.27, 13.65], [-4.91, 4.98, 13.65], [-0.0, 12.87, 14.25], [1.64, 11.08, 15.77], [1.64, 9.09, 16.37], [-0.0, 12.38, 16.37], [1.64, 7.1, 16.96], [-0.0, 11.89, 18.49], [-0.0, 9.9, 19.08], [1.64, 6.61, 19.08], [0.0, 7.92, 19.68], [-4.91, 6.12, 21.2], [1.64, 10.72, 21.8], [-0.0, 7.43, 21.8], [1.64, 8.73, 22.4], [-0.0, 6.94, 23.92], [-0.0, 11.53, 24.52], [1.64, 8.24, 24.52], [-0.0, 9.55, 25.11], [1.64, 7.75, 26.64], [-4.88, 5.74, 27.2], [0.01, 9.06, 27.21], [1.64, 10.35, 27.84], [-0.02, 8.6, 29.32], [0.05, 6.52, 29.69], [1.61, 9.89, 29.98], [-0.03, 11.14, 30.47], [3.27, 8.63, 7.65], [3.28, 6.66, 8.34], [-1.64, 3.17, 8.29], [-3.28, 4.59, 8.75], [-1.64, 2.88, 10.42], [4.92, 7.47, 11.01], [-3.28, 4.2, 10.92], [-1.64, 5.47, 11.54], [-3.28, 3.68, 13.05], [3.28, 8.27, 13.65], [-1.64, 4.98, 13.65], [-3.28, 6.29, 14.25], [-1.64, 4.49, 15.77], [-1.64, 2.51, 16.37], [-3.28, 5.8, 16.37], [4.91, 7.1, 16.96], [-3.28, 5.31, 18.49], [-3.28, 3.32, 19.08], [4.91, 6.61, 19.08], [3.28, 7.92, 19.68], [-1.64, 6.12, 21.2], [-1.64, 4.14, 21.8], [3.28, 7.43, 21.8], [-1.64, 2.15, 22.4], [3.28, 6.94, 23.92], [-3.28, 4.95, 24.52], [-1.64, 1.66, 24.52], [3.28, 9.55, 25.11], [4.9, 7.76, 26.63], [-1.63, 5.73, 27.26], [3.27, 9.07, 27.23], [-1.64, 3.73, 27.88], [3.23, 8.57, 29.37], [3.2, 6.58, 29.9], [-1.63, 3.21, 30.01], [-3.25, 4.54, 30.47], [0.64, 9.53, 42.74], [-2.13, 6.78, 42.75], [-2.27, 9.69, 42.61], [0.8, 6.62, 42.61], [-2.3, 3.17, 42.69], [-5.74, 6.58, 42.68], [0.88, 3.22, 42.59], [4.16, 6.45, 42.58], [-0.76, 1.56, 41.28], [-4.02, 4.87, 41.37], [2.57, 8.3, 41.25], [-4.04, 8.01, 41.24], [-0.89, 4.86, 41.24], [-0.59, 11.45, 41.23], [2.51, 4.84, 41.57], [-0.75, 8.15, 40.95], [1.12, 6.29, 39.89], [-2.61, 10.02, 39.89], [4.15, 6.48, 39.71], [0.91, 3.24, 39.72], [-2.41, 6.48, 39.75], [0.93, 9.82, 39.75], [-5.76, 6.61, 39.6], [-2.28, 3.12, 39.6], [-4.02, 4.86, 38.37], [-0.75, 8.15, 38.23], [-0.75, 11.3, 38.23], [-0.74, 5.01, 38.23], [-3.87, 8.15, 38.23], [2.38, 8.16, 38.23], [-0.75, 1.57, 38.23], [2.53, 4.86, 38.07], [0.77, 3.08, 36.85], [4.29, 6.64, 36.85], [-2.45, 3.28, 36.77], [-5.69, 6.57, 36.73], [-2.33, 9.79, 36.79], [0.91, 6.47, 36.74], [1.06, 9.99, 36.59], [-2.51, 6.34, 36.59], [-0.68, 8.17, 35.41], [2.64, 4.71, 35.22], [-3.89, 8.32, 35.25], [2.54, 8.11, 35.27], [-0.9, 11.44, 35.22], [-0.68, 4.78, 35.25], [-4.16, 5.04, 35.09], [-0.93, 1.69, 35.15], [-5.69, 6.71, 33.85], [-2.67, 3.43, 33.78], [-2.25, 6.58, 33.68], [0.89, 9.84, 33.65], [4.1, 6.54, 33.73], [0.89, 3.06, 33.78], [0.93, 6.44, 33.85], [-2.09, 9.57, 33.49], [2.61, 4.65, 32.49], [-1.05, 1.75, 32.32], [-0.62, 4.65, 32.46], [-0.8, 11.72, 32.39], [2.51, 8.09, 32.26], [-4.13, 8.26, 32.2], [-0.45, 7.96, 32.39], [-4.16, 5.25, 32.26]], "relaxed_positions_A": [[-3.28, 8.63, 7.65], [-3.27, 6.66, 8.34], [-1.64, 9.75, 8.29], [3.28, 4.59, 8.75], [-1.64, 9.46, 10.42], [-1.64, 7.47, 11.01], [3.28, 4.2, 10.92], [4.91, 5.47, 11.54], [3.28, 3.68, 13.05], [-3.28, 8.27, 13.65], [4.91, 4.98, 13.65], [3.28, 6.29, 14.25], [-1.64, 11.08, 15.77], [-1.64, 9.09, 16.37], [3.28, 5.8, 16.37], [-1.64, 7.1, 16.96], [3.28, 5.31, 18.49], [3.28, 3.32, 19.08], [-1.64, 6.61, 19.08], [-3.28, 7.92, 19.68], [4.91, 6.12, 21.2], [-1.64, 10.72, 21.8], [-3.28, 7.43, 21.8], [-1.64, 8.73, 22.4], [-3.28, 6.94, 23.92], [3.28, 4.95, 24.52], [-1.64, 8.24, 24.52], [-3.28, 9.55, 25.11], [-1.63, 7.73, 26.63], [4.89, 5.76, 27.13], [-3.27, 9.04, 27.21], [-1.63, 10.36, 27.74], [-3.18, 8.58, 29.35], [-3.14, 6.56, 29.88], [-1.62, 9.98, 29.84], [3.26, 4.58, 30.42], [-0.0, 2.05, 7.65], [0.0, 0.08, 8.34], [1.64, 3.17, 8.29], [0.0, 4.59, 8.75], [1.64, 2.88, 10.42], [-4.91, 7.47, 11.01], [0.0, 4.2, 10.92], [1.64, 5.47, 11.54], [0.0, 3.68, 13.05], [0.0, 1.69, 13.65], [1.64, 4.98, 13.65], [0.0, 6.29, 14.25], [1.64, 4.49, 15.77], [1.64, 2.51, 16.37], [0.0, 5.8, 16.37], [-4.91, 7.1, 16.96], [0.0, 5.31, 18.49], [0.0, 3.32, 19.08], [-4.91, 6.61, 19.08], [0.0, 1.33, 19.68], [1.64, 6.12, 21.2], [1.64, 4.14, 21.8], [0.0, 0.85, 21.8], [1.64, 2.15, 22.4], [0.0, 0.36, 23.92], [0.0, 4.95, 24.52], [1.64, 1.66, 24.52], [0.0, 2.96, 25.11], [-4.91, 7.74, 26.63], [1.66, 5.73, 27.22], [0.0, 2.45, 27.25], [1.65, 3.74, 27.83], [0.02, 1.92, 29.35], [-5.94, 6.81, 30.73], [1.64, 3.23, 29.95], [0.03, 4.55, 30.43], [-0.0, 8.63, 7.65], [0.0, 6.66, 8.34], [1.64, 9.75, 8.29], [0.0, 11.18, 8.75], [1.64, 9.46, 10.42], [1.64, 7.47, 11.01], [0.0, 10.78, 10.92], [-4.91, 5.47, 11.54], [0.0, 10.26, 13.05], [0.0, 8.27, 13.65], [-4.91, 4.98, 13.65], [0.0, 12.87, 14.25], [1.64, 11.08, 15.77], [1.64, 9.09, 16.37], [0.0, 12.38, 16.37], [1.64, 7.1, 16.96], [0.0, 11.89, 18.49], [0.0, 9.9, 19.08], [1.64, 6.61, 19.08], [0.0, 7.92, 19.68], [-4.91, 6.12, 21.2], [1.64, 10.72, 21.8], [0.0, 7.43, 21.8], [1.64, 8.73, 22.4], [0.0, 6.94, 23.92], [0.0, 11.53, 24.52], [1.64, 8.24, 24.52], [0.0, 9.55, 25.11], [1.65, 7.74, 26.63], [-4.89, 5.74, 27.2], [0.01, 9.05, 27.21], [1.64, 10.35, 27.83], [-0.0, 8.58, 29.32], [0.05, 6.51, 29.71], [1.63, 9.9, 29.96], [-0.01, 11.14, 30.48], [3.27, 8.63, 7.65], [3.28, 6.66, 8.34], [-1.64, 3.17, 8.29], [-3.28, 4.59, 8.75], [-1.64, 2.88, 10.42], [4.92, 7.47, 11.01], [-3.28, 4.2, 10.92], [-1.64, 5.47, 11.54], [-3.28, 3.68, 13.05], [3.28, 8.27, 13.65], [-1.64, 4.98, 13.65], [-3.28, 6.29, 14.25], [-1.64, 4.49, 15.77], [-1.64, 2.51, 16.37], [-3.28, 5.8, 16.37], [4.91, 7.1, 16.96], [-3.28, 5.31, 18.49], [-3.28, 3.32, 19.08], [4.91, 6.61, 19.08], [3.28, 7.92, 19.68], [-1.64, 6.12, 21.2], [-1.64, 4.14, 21.8], [3.28, 7.43, 21.8], [-1.64, 2.15, 22.4], [3.28, 6.94, 23.92], [-3.28, 4.95, 24.52], [-1.64, 1.66, 24.52], [3.28, 9.55, 25.11], [4.9, 7.76, 26.63], [-1.64, 5.73, 27.24], [3.28, 9.07, 27.23], [-1.63, 3.74, 27.87], [3.23, 8.57, 29.36], [3.19, 6.59, 29.94], [-1.62, 3.2, 30.0], [-3.24, 4.55, 30.46], [0.63, 9.55, 42.77], [-2.14, 6.79, 42.78], [-2.29, 9.71, 42.65], [0.78, 6.64, 42.64], [-2.31, 3.18, 42.72], [-5.75, 6.6, 42.72], [0.87, 3.24, 42.63], [4.14, 6.47, 42.61], [-0.77, 1.58, 41.31], [-4.03, 4.88, 41.41], [2.55, 8.31, 41.28], [-4.05, 8.02, 41.28], [-0.9, 4.88, 41.27], [-0.6, 11.46, 41.27], [2.5, 4.86, 41.61], [-0.76, 8.17, 40.98], [1.11, 6.31, 39.92], [-2.62, 10.04, 39.92], [4.13, 6.5, 39.75], [0.9, 3.26, 39.75], [-2.42, 6.5, 39.79], [0.91, 9.83, 39.79], [-5.77, 6.63, 39.63], [-2.29, 3.14, 39.63], [-4.03, 4.88, 38.41], [-0.76, 8.17, 38.26], [-0.76, 11.31, 38.26], [-0.75, 5.03, 38.26], [-3.88, 8.17, 38.26], [2.37, 8.17, 38.26], [-0.76, 1.59, 38.26], [2.52, 4.88, 38.1], [0.76, 3.1, 36.88], [4.27, 6.66, 36.88], [-2.47, 3.3, 36.79], [-5.71, 6.57, 36.77], [-2.34, 9.8, 36.78], [0.91, 6.48, 36.78], [1.06, 9.99, 36.61], [-2.49, 6.39, 36.61], [-0.64, 8.16, 35.44], [2.58, 4.76, 35.25], [-3.97, 8.32, 35.27], [2.5, 8.09, 35.28], [-0.89, 11.47, 35.26], [-0.65, 4.81, 35.28], [-4.17, 5.09, 35.17], [-0.94, 1.71, 35.16], [-5.72, 6.67, 33.86], [-2.69, 3.46, 33.88], [-2.28, 6.59, 33.74], [0.92, 9.88, 33.67], [4.11, 6.53, 33.78], [0.87, 3.08, 33.73], [0.92, 6.44, 33.77], [-2.14, 9.61, 33.62], [2.61, 4.65, 32.49], [-1.11, 1.8, 32.35], [-0.73, 4.67, 32.46], [-0.85, 11.72, 32.4], [2.56, 8.15, 32.32], [-4.11, 8.24, 32.24], [-0.5, 8.04, 32.46], [-4.14, 5.24, 32.27]], "largest_force_eV_per_A": 0.018}, "notes_on_the_results": {"warnings": ["The Fermi level has reached r²SCAN's own conduction band, whose carriers hold it back, so the barriers are less sure. The edges are read just behind the relaxed atoms."]}, "run_times": ["structure search with the learned potential PET-MAD and D3 (208 atoms): 614 s on 16 vCPUs (AMD EPYC).", "r²SCAN+rVV10 potentials and edges of a bulk crystal in our DFT code (4 atoms): 7 s on 16 vCPUs (Intel Xeon).", "HSE06 band edges of a bulk crystal in our DFT code (4 atoms): 6 s on 16 vCPUs (AMD EPYC).", "r²SCAN+rVV10 relaxation of a slab in our DFT code, 7 runs (64 to 208 atoms): 57 to 904 s each on 16 vCPUs (AMD EPYC).", "r²SCAN+rVV10 single point of a slab in our DFT code, 3 runs (208 atoms): 397 to 669 s each on 60 vCPUs (AMD EPYC).", "r²SCAN+rVV10 single point of a slab in our DFT code, 4 runs (64 to 144 atoms): 94 to 289 s each on 16 vCPUs (AMD EPYC)."]}